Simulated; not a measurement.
{"material": "Pm-3m Ni₃Si(100) on P4₂/mmc PtS(101)", "family": "metals on semiconductors and insulators", "design": {"substrate": "PtS", "film": "Ni3Si", "fit": 1}, "method": "One abrupt interface between two stoichiometric slabs in vacuum, at 0 K, with the film strained to the substrate. Indices are on the axes of each space group's standard setting. Each crystal was relaxed beforehand in r²SCAN+rVV10 in VASP. The learned potential PET-MAD ranked its faces and endings, and with D3 chose the arrangement, and but for magnetic metals and some other magnets set the film's thinning and inner displacements and each slab's far face, which DFT holds as they are. r²SCAN+rVV10 in our DFT code (PAW, 480 eV, dipole correction) relaxed up to 6 Å on each side of the interface, and the same atoms of each slab alone, for up to three pairs of endings. The values are those of the pair with the highest work of separation less the cost of its two cuts, which is the potential's less what the bare slabs gain in DFT. Band edges are those of the unstrained bulk crystals in HSE06, plus any spin–orbit shift from r²SCAN in VASP, lined up by the atoms' potentials in each slab's middle, and followed to the interface along any field there.", "check_against_measurements": {"summary": "The barriers were compared with published measurements on 249 pairs, whatever face was measured and with a pair's two barriers related by its measured gap, and were 0.45 eV off for electrons and 0.53 for holes (root mean square), with the largest misses on wide gaps. Their differences between two substrates under one metal beat predicting none, though for electrons only narrowly without the gaps of over 5 eV, but those between two metals on one substrate didn't: they were 0.44 eV off against 0.38, though 70% of those measured at 0.2 eV or more had the right sign. The works were compared with those of 62 pairs, mostly from liquid drops on ceramics or glass and then raised by 28% (the median by which the solid metals' calculated surface energies exceed their liquids' measured surface tensions), and were 0.76 J/m² too high on average, most of all on nitrides, SiC and diamond, and their differences were worse than predicting none (1.04 against 0.54 J/m²). The dipole is unchecked. Where two metals' barriers were calculated to differ by 0.65 eV or more, the measured difference was typically a third of that, so a ranking of metals is the calculation's, and may not hold in real contacts. The 25 electron barriers that were calculated at 0.6 eV or less, with 1.5 eV or more for holes, were 0.5 eV too low on average. About a fifth of the library was added after this comparison: most of its magnets, ordered alloys and semimetals, every crystal of over 24 atoms, and those with Pr, Nd or a noble gas. Eleven electron barriers with those metals, seven of them Cr's, were then 0.77 eV off, or 0.43 without Cr on BN, which was 2.2 eV too low. Three more were stopped unfinished.", "properties": {"electron barrier": {"bar": "missed, with an error in a change of substrate of 0.63 eV, against a bar of 0.40 and 1.31 for predicting no change", "least_change_taken_as_resolved": "0.65 eV"}, "hole barrier": {"bar": "missed, with an error in a change of substrate of 0.80 eV, against a bar of 0.40 and 1.71 for predicting no change", "least_change_taken_as_resolved": "0.8 eV"}}, "failed": {"a barrier's change between two metals on one substrate": "an error of 0.44 eV, against a bar of 0.40 and 0.38 for predicting no change", "work of separation": "an error in a change of 1.04 J/m², against a bar of 0.45 and 0.54 for predicting no change"}}, "known_limit": "Against measurements of liquid metals on crystals with a gap, this method's works of separation did worse than predicting no change. They are those of ideal, clean faces, and can be many times the measured ones, above all on diamond, SiC and nitrides.", "warnings": ["Nothing tests how far the two crystals would react in time, or whether this interface could be grown. Other faces, endings or oxygen contents can give very different values."], "substrate": {"formula": "PtS", "space_group": "P4_2/mmc", "lattice_lengths_A": [3.476, 3.476, 6.121], "face": "(101)", "cells_in_the_ending": 1, "outer_planes_before_relaxing": "S, Pt₂ at 0.8 Å, S at 1.5 Å", "on_the_relaxed_bare_face": "each element's outermost atom lies at a depth of 0.0 Å for S and 0.8 Å for Pt", "hse06_gap_eV": 1.57, "r2scan_rvv10_gap_without_spin_orbit_coupling_eV": 0.8, "spin_orbit_coupling_included": true, "bare_ionisation_energy_eV": 6.04, "bare_electron_affinity_eV": 4.47}, "film": {"formula": "Ni3Si", "space_group": "Pm-3m", "lattice_lengths_A": [3.458, 3.458, 3.458], "face": "(100)", "cells_in_the_ending": 1, "outer_planes_before_relaxing": "Ni₂, NiSi at 1.7 Å", "on_the_relaxed_bare_face": "each element's outermost atom lies at a depth of 0.0 Å for Ni and 1.6 Å for Si", "note": "The lattice lengths are the unstrained crystal's, and the bare levels the strained film's.", "bare_work_function_eV": 5.01}, "fit": "2 cells of Ni₃Si(100) on 1 of PtS(101), with [010] along [010], in 24.5 Å² and 64 atoms; the film is strained by +1.8% and +0.5% in the plane and −1.1% along its normal", "values": {"electron_barrier_eV": 0.59, "hole_barrier_eV": 0.98, "work_of_separation_J_per_m2": 3.12, "shortest_distance_across_A": 2.1, "interface_dipole_eV": -0.05}, "standard_errors": {}, "definitions": {"electron_barrier_eV": "The substrate's conduction edge less the Fermi level.", "hole_barrier_eV": "The Fermi level less the substrate's valence edge.", "work_of_separation_J_per_m2": "The energy to part the interface into two relaxed slabs, with the film still strained.", "shortest_distance_across_A": "The shortest distance between an atom of the substrate and one of the film.", "interface_dipole_eV": "How far joining raises the film's levels against the substrate's, from where a common vacuum level puts them."}, "search": ["the learned potential PET-MAD, with D3's dispersion, relaxed 32 placings of 2 pairs of endings, and has a work of separation of 3.27 J/m² for this one", "PtS ends, before relaxing and in one cell of its face, in S, Pt₂ at 0.8 Å, S at 1.5 Å", "Ni₃Si ends, before relaxing and in one cell of its face, in Ni₂, NiSi at 1.7 Å"], "other_endings": ["in the same DFT with Ni₃Si ending in NiSi, Ni₂ at 1.7 Å, which ranks 0.83 J/m² behind: electron barrier 0.65 eV, hole barrier 0.91 eV, dipole −0.69 eV and work of separation 2.28 J/m², with a bare work function of 4.44 eV for Ni₃Si and Si–S nearest across (its joined cell's furthest atom, of Si, moved 0.30 Å)"], "bonding": "shortest distance across 2.10 Å (Ni–S, the film's atom first); contacts within 1.17 times their covalent radii and 0.7 Å of both atoms' shortest: Ni–S 8.2 per nm² at 2.10–2.23 Å, Ni–Pt 24.5 per nm² at 2.56–2.99 Å", "structure": {"cell_A": [[3.476, 0.0, 0.0], [0.0, 7.04, 0.0], [0.0, 0.0, 50.4]], "symbols": "S Pt Pt S S Pt Pt S S Pt Pt S S Pt Pt S S Pt Pt S S Pt Pt S S Pt Pt S S Pt Pt S Ni Si Ni Ni Ni Si Ni Ni Ni Si Ni Ni Ni Si Ni Ni Ni Si Ni Ni Ni Si Ni Ni Ni Si Ni Ni Ni Si Ni Ni", "substrate_atoms": 32, "positions_from_the_learned_potential_A": [[3.48, 3.45, 7.21], [1.74, 2.14, 8.0], [0.0, 5.55, 8.02], [0.0, 0.76, 8.67], [0.0, 5.12, 10.22], [1.74, 3.78, 10.94], [0.0, 0.27, 10.94], [0.0, 2.45, 11.7], [0.0, 6.83, 13.2], [1.74, 5.5, 13.96], [0.0, 1.98, 13.96], [0.0, 4.16, 14.72], [0.0, 1.5, 16.23], [1.74, 0.17, 16.98], [0.0, 3.69, 16.98], [0.0, 5.88, 17.74], [0.0, 3.22, 19.25], [1.74, 1.89, 20.01], [0.0, 5.41, 20.01], [0.0, 0.56, 20.76], [0.0, 4.94, 22.27], [1.74, 3.61, 23.03], [0.0, 0.09, 23.03], [0.0, 2.28, 23.78], [3.46, 6.64, 25.3], [1.72, 5.33, 26.12], [3.44, 1.81, 26.04], [3.46, 3.97, 26.86], [3.35, 1.26, 28.25], [1.6, 6.93, 28.86], [3.47, 3.35, 29.16], [3.38, 5.6, 29.65], [0.37, 2.87, 43.19], [2.11, 4.63, 43.06], [2.11, 2.87, 41.46], [0.37, 4.63, 41.46], [0.37, 2.87, 39.75], [2.11, 4.63, 39.74], [2.11, 2.87, 38.05], [0.37, 4.63, 38.05], [0.37, 2.87, 36.34], [2.11, 4.63, 36.34], [2.1, 2.87, 34.64], [0.37, 4.63, 34.61], [0.36, 2.79, 32.96], [2.1, 4.61, 32.97], [2.07, 2.9, 31.24], [0.36, 4.59, 31.45], [0.37, 6.39, 43.19], [2.11, 1.11, 43.06], [2.11, 6.39, 41.46], [0.37, 1.11, 41.46], [0.37, 6.39, 39.75], [2.11, 1.11, 39.74], [2.11, 6.39, 38.05], [0.37, 1.11, 38.05], [0.37, 6.39, 36.34], [2.11, 1.11, 36.34], [2.11, 6.4, 34.64], [0.37, 1.11, 34.68], [0.4, 6.49, 32.96], [2.12, 1.14, 32.83], [2.14, 6.36, 31.34], [0.38, 1.17, 31.15]], "relaxed_positions_A": [[3.48, 3.45, 7.21], [1.74, 2.14, 8.0], [0.0, 5.55, 8.02], [0.0, 0.76, 8.67], [0.0, 5.12, 10.22], [1.74, 3.78, 10.94], [0.0, 0.27, 10.94], [0.0, 2.45, 11.7], [0.0, 6.83, 13.2], [1.74, 5.5, 13.96], [0.0, 1.98, 13.96], [0.0, 4.16, 14.72], [0.0, 1.5, 16.23], [1.74, 0.17, 16.98], [0.0, 3.69, 16.98], [0.0, 5.88, 17.74], [0.0, 3.22, 19.25], [1.74, 1.89, 20.01], [0.0, 5.41, 20.01], [0.0, 0.56, 20.76], [0.0, 4.94, 22.27], [1.74, 3.61, 23.03], [0.0, 0.09, 23.03], [0.0, 2.28, 23.78], [3.47, 6.65, 25.3], [1.73, 5.33, 26.11], [3.46, 1.81, 26.05], [3.47, 3.98, 26.87], [3.38, 1.26, 28.26], [1.62, 6.88, 28.83], [3.51, 3.33, 29.22], [3.41, 5.59, 29.7], [0.35, 2.87, 43.24], [2.09, 4.63, 43.11], [2.08, 2.87, 41.52], [0.35, 4.63, 41.51], [0.35, 2.87, 39.8], [2.09, 4.63, 39.79], [2.09, 2.87, 38.1], [0.35, 4.63, 38.1], [0.35, 2.87, 36.39], [2.09, 4.63, 36.39], [2.08, 2.87, 34.68], [0.35, 4.63, 34.66], [0.35, 2.79, 33.0], [2.09, 4.64, 33.02], [2.06, 2.88, 31.28], [0.35, 4.58, 31.49], [0.35, 6.39, 43.24], [2.09, 1.11, 43.11], [2.08, 6.39, 41.52], [0.35, 1.11, 41.51], [0.35, 6.39, 39.8], [2.09, 1.11, 39.79], [2.09, 6.39, 38.1], [0.35, 1.11, 38.1], [0.35, 6.39, 36.39], [2.09, 1.11, 36.39], [2.09, 6.39, 34.69], [0.35, 1.11, 34.72], [0.37, 6.48, 33.0], [2.1, 1.14, 32.9], [2.11, 6.4, 31.34], [0.36, 1.18, 31.19]], "largest_force_eV_per_A": 0.013}, "run_times": ["structure search with the learned potential PET-MAD and D3 (64 atoms): 137 s on 16 vCPUs (AMD EPYC).", "r²SCAN+rVV10 potentials and edges of a bulk crystal in our DFT code (4 atoms): 8 s on 16 vCPUs (Intel Xeon).", "HSE06 band edges of a bulk crystal in our DFT code (4 atoms): 8 s on 16 vCPUs (Intel Xeon).", "r²SCAN+rVV10 relaxation of a slab in our DFT code, 5 runs (32 to 64 atoms): 29 to 119 s each on 16 vCPUs (AMD EPYC).", "r²SCAN+rVV10 single point of a slab in our DFT code, 5 runs (32 to 64 atoms): 35 to 313 s each on 16 vCPUs (AMD EPYC, Intel Xeon)."]}